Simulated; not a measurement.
{"material": "amorphous Si₄₉Al₃₉Sr₁₂ oxynitride with 9% N", "family": "silicate, aluminate and oxynitride glasses", "design": {"Al": 39, "Mg": 0, "Sr": 12, "La": 0, "Y": 0, "Sc": 0, "Ta": 0, "Ti": 0, "nitrogen": 9}, "nominal_atomic_percent": {"Si": 18.76, "Al": 14.93, "Sr": 4.59, "O": 56.17, "N": 5.55}, "method": "One small cell of this glass, which a learned potential quenched from the melt. r²SCAN in the DFT code relaxed the atoms without spin, in a cell whose volume the potential had set, and HSE06 was run on the result. A gap lies between a cell's highest filled and lowest empty levels at Γ, so tail and defect states count. The formation energy is from the elements' crystals and O₂ and N₂ molecules, with no correction. The quench is many orders of magnitude faster than any real melt's, and the glass has no hydrogen or pores, so a deposited film may be denser or lighter. This composition may crystallise, unmix or lose nitrogen when it is really melted.", "check_against_measurements": "None of these values has been checked against measurements.", "atoms_in_the_cell": {"Al": 11, "N": 5, "O": 43, "Si": 15, "Sr": 4}, "shows_crystalline_order": false, "formation_energy_ev_per_atom": -2.859, "r2scan_gap_ev": 3.967, "hse06_gap_ev": 4.909, "relaxation": {"converged": true, "steps": 10, "energy_change_ev": -0.133, "largest_force_left_ev_per_angstrom": 0.034}, "structure_from_the_learned_potential": {"cubic_cell_side_angstrom": 10.229, "positions_angstrom": {"Al": [[7.533, 9.961, 0.851], [3.736, 9.598, 8.688], [5.977, 6.533, 5.393], [5.119, 4.755, 3.431], [2.686, 2.086, 9.206], [7.701, 8.668, 5.846], [1.418, 8.458, 4.918], [0.291, 5.125, 9.044], [1.284, 2.962, 0.979], [5.551, 1.138, 3.225], [8.305, 5.827, 7.535]], "N": [[0.369, 2.92, 5.594], [4.638, 6.375, 4.092], [4.851, 5.301, 9.505], [3.262, 8.735, 4.979], [1.326, 2.886, 2.874]], "O": [[9.25, 6.477, 8.922], [8.442, 9.071, 4.352], [9.641, 4.522, 7.506], [5.303, 0.502, 4.907], [7.668, 8.397, 0.004], [5.07, 6.127, 6.86], [6.365, 0.254, 1.999], [6.695, 5.006, 4.474], [4.021, 1.047, 9.039], [9.816, 7.214, 1.064], [4.638, 9.579, 7.194], [9.072, 9.97, 1.793], [0.996, 0.378, 6.437], [0.524, 8.165, 6.416], [1.43, 1.483, 0.084], [6.446, 2.635, 3.678], [3.766, 8.635, 10.133], [7.653, 0.705, 9.563], [2.861, 3.561, 0.09], [7.028, 4.776, 7.995], [3.179, 8.097, 2.382], [7.491, 5.809, 0.433], [1.866, 6.776, 4.278], [9.845, 9.669, 8.558], [0.295, 4.277, 0.341], [9.468, 1.229, 3.88], [3.893, 1.571, 2.724], [5.369, 7.056, 1.237], [4.616, 3.661, 7.374], [7.788, 6.914, 6.274], [0.669, 9.237, 3.524], [2.022, 2.532, 7.632], [3.666, 3.888, 3.925], [8.998, 3.781, 3.6], [2.685, 1.841, 5.084], [2.855, 6.204, 0.776], [7.909, 3.137, 5.881], [2.024, 5.395, 8.646], [7.751, 9.964, 7.041], [5.596, 4.526, 1.79], [6.0, 8.349, 5.404], [2.059, 9.171, 8.425], [9.108, 1.899, 7.78]], "Si": [[1.575, 1.873, 6.245], [9.316, 3.089, 6.72], [5.889, 5.614, 0.662], [4.689, 9.371, 5.576], [2.918, 2.49, 3.579], [10.202, 2.648, 3.921], [3.167, 5.109, 9.808], [9.402, 9.9, 3.383], [3.398, 7.421, 3.894], [3.864, 7.537, 1.033], [8.525, 7.066, 0.139], [8.563, 0.422, 8.283], [7.521, 3.593, 4.348], [0.806, 9.348, 7.467], [5.431, 4.935, 7.921]], "Sr": [[5.789, 1.596, 7.297], [2.867, 4.944, 6.112], [0.51, 5.682, 2.52], [1.052, 9.352, 0.749]]}}, "structure_relaxed_by_dft": {"cubic_cell_side_angstrom": 10.229, "positions_angstrom": {"Al": [[7.521, 9.941, 0.844], [3.756, 9.582, 8.683], [5.964, 6.528, 5.389], [5.08, 4.795, 3.399], [2.696, 2.073, 9.231], [7.698, 8.664, 5.82], [1.411, 8.518, 4.903], [0.3, 5.12, 9.066], [1.284, 2.965, 0.978], [5.549, 1.101, 3.205], [8.3, 5.822, 7.538]], "N": [[0.342, 2.877, 5.597], [4.584, 6.369, 4.132], [4.859, 5.323, 9.515], [3.26, 8.738, 4.993], [1.317, 2.879, 2.879]], "O": [[9.25, 6.468, 8.925], [8.448, 9.06, 4.33], [9.639, 4.51, 7.519], [5.297, 0.499, 4.903], [7.662, 8.373, 10.225], [5.079, 6.127, 6.867], [6.334, 0.184, 1.988], [6.652, 4.989, 4.448], [4.025, 1.036, 9.033], [9.83, 7.2, 1.061], [4.65, 9.581, 7.185], [9.074, 9.949, 1.77], [1.071, 0.355, 6.422], [0.532, 8.17, 6.407], [1.431, 1.482, 0.104], [6.484, 2.575, 3.679], [3.844, 8.603, 10.11], [7.652, 0.678, 9.548], [2.853, 3.567, 0.094], [7.026, 4.783, 8.017], [3.225, 8.135, 2.371], [7.509, 5.79, 0.459], [1.822, 6.838, 4.2], [9.868, 9.686, 8.538], [0.284, 4.281, 0.368], [9.394, 1.253, 3.831], [3.88, 1.559, 2.734], [5.408, 7.04, 1.287], [4.611, 3.676, 7.391], [7.792, 6.888, 6.249], [0.673, 9.329, 3.524], [2.0, 2.529, 7.665], [3.649, 3.907, 3.91], [8.993, 3.803, 3.615], [2.698, 1.885, 5.106], [2.893, 6.201, 0.809], [7.899, 3.195, 5.892], [2.027, 5.414, 8.669], [7.763, 9.951, 7.02], [5.588, 4.504, 1.782], [5.996, 8.335, 5.378], [2.074, 9.158, 8.436], [9.095, 1.884, 7.772]], "Si": [[1.584, 1.88, 6.264], [9.296, 3.08, 6.725], [5.904, 5.61, 0.676], [4.7, 9.373, 5.574], [2.924, 2.495, 3.587], [10.18, 2.644, 3.913], [3.177, 5.117, 9.829], [9.385, 9.913, 3.358], [3.376, 7.451, 3.884], [3.91, 7.537, 1.038], [8.527, 7.054, 0.147], [8.558, 0.393, 8.268], [7.494, 3.588, 4.343], [0.835, 9.346, 7.47], [5.428, 4.946, 7.934]], "Sr": [[5.763, 1.598, 7.299], [2.936, 5.033, 6.088], [0.414, 5.664, 2.546], [1.083, 9.356, 0.79]]}}, "run_times": ["a learned potential's quench at 7 K/ps in LAMMPS, 4 melts to a run, 4 runs (399 to 402 atoms): 2,707 to 3,146 s each on 4 vCPUs (Intel Xeon).", "a learned potential's quench of 6 small cells in LAMMPS (81 atoms): 184 s on 4 vCPUs (Intel Xeon).", "r²SCAN relaxation, 6 runs (78 to 81 atoms): 23 to 72 s each on 16 vCPUs (AMD EPYC, Intel Xeon).", "r²SCAN single point, 6 runs (78 to 81 atoms): 7 to 15 s each on 16 vCPUs (AMD EPYC, Intel Xeon).", "HSE06 single point, 6 runs (78 to 81 atoms): 20 to 43 s each on 16 vCPUs (AMD EPYC, Intel Xeon)."]}